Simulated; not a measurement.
{"reaction": "MoO2I2 + SiH2Cl2 → MoO2(SiHCl2)I + HI", "what": "Silylation in the gas: the SiHCl2 of SiH2Cl2 takes the place of I on Mo, and that leaves with its H.", "about": "One reaction of two uncharged molecules in the gas. The first is a precursor for atomic layer or chemical vapour deposition, a fragment of one or the product of its earlier exchanges, and the other a co-reactant, etchant, by-product or radical that it may meet. Such reactions run where doses overlap, and are only analogues of those on a surface. The reaction was listed by rule, so the same pair may react faster in another way, and its molecules may never have been made. Each is taken as a monomer, though some, such as BH3 and many of Al's, dimerise. Formulas show which atoms are joined, and no multiple bonds.", "method": {"program": "PySCF 2.15.1, in Gaussian basis sets with density fitting. Elements beyond Kr have scalar-relativistic core potentials, and lighter ones no relativity.", "search": "The learned potential OrbMol-v2 searched each molecule's shapes, conformers and spins. It sought the path from random guesses with the bonds half made, and by drawing the free molecules together, and followed each saddle down on both sides. Isomers of one complex are taken to interconvert freely.", "structures": "The lowest few forms of each molecule and the lowest path's saddles were relaxed in ωB97X-D3(BJ), in def2-TZVP with def2-SVP on C and H. So were that path's intermediates, and the reactants' complex and the deepest one where the potential binds them by over 34 kJ/mol, in one whole spin. That functional also gave the harmonic vibrations (by finite differences), the dipoles, the Mayer bond orders and the Hirshfeld charges, whose free atoms are spherical, spin-restricted Hartree–Fock ones.", "energies": "Single points on those structures in def2-TZVPD, with no counterpoise correction. ωB97M-V is the main method, and each molecule has the spin that is lowest in it. Open shells are unrestricted, and so is a singlet saddle, pair's complex or molecule with a partly filled d shell, where ωB97X-D3(BJ) finds that lower. Those states were tested for stability only in that functional, from which the others start. The d⁰ molecules of Cr, Ru and Os were tested too, unless a doubt says otherwise, but are taken as open shells only where all four functionals prefer that by 8 kJ/mol or more, since exact exchange favours it. Other singlet molecules are restricted and untested. r²SCAN has no exact exchange, and usually puts barriers too low. Spin–orbit coupling is left out, but for the levels of free O, OH and halogen atoms, which are from separate first-order PBE0 runs in our DFT code.", "CCSD(T)": "On restricted Hartree–Fock orbitals with a frozen core, in def2-TZVPP, plus MP2's change on going to def2-QZVPP. It isn't extrapolated to a complete basis. Transition metals' outer s and p shells, and the d shells of Ga to Br and In to I, are correlated in these valence bases with no counterpoise correction, which overbinds their saddles and complexes (by up to 26 kJ/mol, or 39%, in a few tests in MP2).", "thermal_terms": "Ideal gases at 1 bar, of rigid rotors with unscaled harmonic vibrations, each in one conformer. The entropy of modes under about 100 cm⁻¹ is damped by Grimme's formula. All the methods share these terms.", "rates": "Transition-state theory from the free reactants over each saddle, with Eckart's tunnelling. That is in series with their meeting, as hard spheres 5 Å across, and with the products' parting, by detailed balance with such a meeting (or for a single product, with its falling apart at kT/h). They're forward rates, in the limit of high pressure, with any complex in a steady state. An error of 10 kJ/mol changes one eightfold at 300 °C. The shared entropies' error can be tenfold too, and isn't in the spread."}, "known_errors": ["Against measurements on small molecules, ωB97M-V missed three of our five marks. Its reaction enthalpies are off by 7 kJ/mol on average (8%) in 27 cases with no transition metal, which passed, and by 20 (24%) in 14 with one, which missed. Its 16 rates of abstraction are off threefold on average, which passed. Its 12 other rates are off twentyfold, and their changes between like cases by 106%, which missed. The worst are its only two of transition metals: Ti(NMe2)4 with NH3 is ten million times too slow, for no known reason, and Fe(CO)4 with H2, which changes spin, 20,000 times too fast. Its 20 activation energies are off by 7 kJ/mol (42%), which missed. In that order CCSD(T), which lacks that Ti case, is off by 6%, 16%, elevenfold, eightfold and 21%. Four more cases have no calculated rate. Nearly all the rates are of silanes and germanes, and none is of Mo, W, Ru, Rh or Ir, nor of an exchange between centres, a silylation, an addition to an oxo or a transfer of O.", "In 47 random cases with a rate, most of them small, a separate search from other random starts gave one over ten times higher in 1 (2%), by 300,000 times, and over ten times lower in 2.", "DFT refines only the potential's lowest saddle for a stage, unless that fails. "], "molecules": {"MoO2I2": {"spin": "singlet", "reacting_bonds": ["Mo–I 2.57 Å, order 1.12"], "charges_e": ["Mo +0.75"], "dipole_D": 1.74, "symmetry_number": 2}, "SiH2Cl2": {"spin": "singlet", "reacting_bonds": ["H–Si 1.47 Å, order 0.94"], "dipole_D": 1.23, "symmetry_number": 2}, "MoO2(SiHCl2)I": {"spin": "singlet", "reacting_bonds": ["Mo–Si 2.53 Å, order 0.88"], "charges_e": ["Mo +0.70"], "dipole_D": 1.06, "symmetry_number": 1}, "HI": {"spin": "singlet", "reacting_bonds": ["H–I 1.61 Å, order 0.99"], "dipole_D": 0.51, "symmetry_number": 1}}, "reaction_enthalpy_at_298_K_kJ_mol": {"ωB97M-V": 110.8, "PW6B95-D3(BJ)": 117.3, "PBE0-D3(BJ)": 113.3, "r²SCAN-D4": 125.7, "CCSD(T)": 121.9, "range": "14.9 kJ/mol, 13% of their mean size", "signs": "agree"}, "of_which_zero_point_kJ_mol": -8.7, "reaction_entropy_at_298_K_J_mol_K": -8.8, "ωB97M-V_reaction_free_energy_at_1_bar_kJ_mol": {"100 °C": 114.8, "200 °C": 116.7, "300 °C": 118.5, "400 °C": 120.4}, "paths": [{"whole_spin": "singlet", "tries": 192, "path": "The lowest found. A lower one may exist.", "stages": [{"saddle_between": "the reactants' complex and the products' complex, by descents in DFT", "imaginary_mode_cm-1": "253i", "enthalpy_over_the_free_reactants_at_298_K_kJ_mol": {"ωB97M-V": 159.1, "PW6B95-D3(BJ)": 150.5, "PBE0-D3(BJ)": 141.9, "r²SCAN-D4": 154.5, "CCSD(T)": 157.3, "range": "17.2 kJ/mol, 11% of their mean size", "signs": "agree"}, "of_which_zero_point_kJ_mol": -6.5, "entropy_at_298_K_J_mol_K": -163.9, "parting": ["Mo–I 2.96 Å, order 0.54", "H–Si 2.08 Å, order 0.09"], "forming": ["Mo–Si 2.60 Å, order 0.74", "H–I 1.71 Å, order 0.64"], "other_bonds_between_the_two": ["Mo–H 2.06 Å, order 0.19"], "charge_on_the_first_reactants_atoms_e": -0.03, "structure_Å": "Mo 0.00 0.00 0.00; I -1.67 2.02 -0.15; I -2.47 -1.48 0.72; O 0.29 -0.66 -1.50; O 1.41 0.75 0.52; Cl 0.47 -0.65 3.38; Si 1.13 -1.61 1.70; H 2.59 -1.51 1.56; H -0.78 -1.70 0.86; Cl 0.67 -3.60 1.85"}]}], "rates": {"°C": [100, 200, 300, 400], "log10_rate_constant_cm3_per_molecule_and_s": {"ωB97M-V": [-37.4, -32.6, -29.5, -27.2], "PW6B95-D3(BJ)": [-36.2, -31.6, -28.7, -26.6], "PBE0-D3(BJ)": [-35.0, -30.7, -27.9, -25.9], "r²SCAN-D4": [-36.7, -32.1, -29.0, -26.9], "CCSD(T)": [-37.1, -32.4, -29.3, -27.1], "range": [2.4, 1.9, 1.6, 1.3]}, "ωB97M-V_log10_chance_per_collision": [-27.8, -23.0, -19.9, -17.7], "ωB97M-V_limited_at_300_°C_by": "a saddle", "ωB97M-V_tunnelling_factor_at_the_highest_saddle": [1.0, 1.0, 1.0, 1.0]}, "doubts": ["Some of these results are doubtful; see the notes after them."], "notes_on_the_results": {"doubts": ["In ωB97X-D3(BJ) MoO2(SiHCl2)I has a singlet form at least 47 kJ/mol lower, in which a new Si–O bond has formed, so it may not last."]}, "run_times": ["search over shapes, conformers and spins, with the learned potential OrbMol-v2, 4 runs (2 to 8 atoms): 7 to 32 s each on 4 vCPUs (AMD EPYC, Intel Xeon).", "ωB97X-D3(BJ) relaxations and vibrations, and single points in four functionals, in PySCF, 2 runs (5 to 8 atoms): 438 to 1,325 s each on 8 vCPUs (AMD EPYC).", "ωB97X-D3(BJ) relaxations and vibrations, and single points in four functionals, in PySCF, 2 runs (2 to 5 atoms): 11 to 66 s each on 4 vCPUs (AMD EPYC).", "search for a reaction's path, with the learned potential OrbMol-v2, 2 runs (10 atoms): 188 to 364 s each on 16 vCPUs (AMD EPYC).", "ωB97X-D3(BJ) saddle search and vibrations, and single points in four functionals, in PySCF (10 atoms): 4,244 s on 16 vCPUs (AMD EPYC).", "CCSD(T) in a triple-zeta basis, and MP2 in that and a quadruple-zeta one, in PySCF (10 atoms): 3,354 s on 32 vCPUs (AMD EPYC).", "CCSD(T) in a triple-zeta basis, and MP2 in that and a quadruple-zeta one, in PySCF (5 atoms): 1,362 s on 8 vCPUs (AMD EPYC).", "CCSD(T) in a triple-zeta basis, and MP2 in that and a quadruple-zeta one, in PySCF, 2 runs (2 to 5 atoms): 5 to 63 s each on 4 vCPUs (AMD EPYC).", "CCSD(T) in a triple-zeta basis, and MP2 in that and a quadruple-zeta one, in PySCF (8 atoms): 1,425 s on 16 vCPUs (AMD EPYC)."]}